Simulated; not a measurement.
{"material": "amorphous Si₅₆Ta₄₄ oxide", "family": "silicate, aluminate and oxynitride glasses", "design": {"Al": 0, "Mg": 0, "Sr": 0, "La": 0, "Y": 0, "Sc": 0, "Ta": 44, "Ti": 0, "nitrogen": 0}, "nominal_atomic_percent": {"Si": 17.39, "Ta": 13.66, "O": 68.94}, "method": "One small cell of this glass, which a learned potential quenched from the melt. r²SCAN in the DFT code relaxed the atoms without spin, in a cell whose volume the potential had set, and HSE06 was run on the result. A gap lies between a cell's highest filled and lowest empty levels at Γ, so tail and defect states count. The formation energy is from the elements' crystals and O₂ and N₂ molecules, with no correction. The quench is many orders of magnitude faster than any real melt's, and the glass has no hydrogen or pores, so a deposited film may be denser or lighter. This composition may crystallise or unmix when it is really melted.", "check_against_measurements": "None of these values has been checked against measurements.", "atoms_in_the_cell": {"O": 58, "Si": 14, "Ta": 12}, "shows_crystalline_order": false, "formation_energy_ev_per_atom": -2.914, "r2scan_gap_ev": 4.059, "hse06_gap_ev": 5.164, "relaxation": {"converged": true, "steps": 7, "energy_change_ev": -0.301, "largest_force_left_ev_per_angstrom": 0.059}, "structure_from_the_learned_potential": {"cubic_cell_side_angstrom": 11.004, "positions_angstrom": {"O": [[1.24, 5.01, 1.775], [5.736, 6.282, 10.228], [9.253, 8.693, 1.4], [1.969, 7.944, 7.709], [1.226, 5.561, 4.335], [3.425, 6.277, 9.193], [5.599, 7.085, 4.106], [7.679, 4.554, 10.246], [8.463, 2.14, 10.444], [10.688, 7.752, 8.828], [7.468, 6.608, 1.144], [6.175, 3.753, 8.148], [2.733, 8.526, 10.225], [4.86, 4.931, 1.954], [2.817, 6.885, 2.778], [7.264, 9.571, 7.961], [7.665, 1.589, 7.947], [5.014, 7.97, 8.143], [8.278, 5.83, 3.535], [0.288, 9.209, 10.877], [0.768, 3.266, 5.567], [10.958, 1.547, 9.74], [10.352, 1.056, 7.203], [8.593, 10.509, 5.585], [4.486, 9.347, 3.812], [4.754, 7.777, 1.046], [10.486, 3.842, 3.324], [5.794, 3.314, 5.563], [9.5, 10.099, 8.722], [5.948, 1.678, 2.392], [5.369, 9.489, 10.208], [5.873, 1.116, 9.862], [1.252, 10.686, 8.427], [3.388, 0.242, 10.357], [0.094, 7.27, 2.656], [8.815, 7.63, 6.758], [4.769, 10.609, 8.016], [7.232, 10.267, 3.369], [9.833, 0.514, 0.852], [8.093, 7.132, 9.699], [5.575, 3.249, 0.087], [4.201, 10.842, 1.814], [10.635, 3.006, 0.813], [7.255, 5.361, 6.252], [4.746, 5.464, 6.752], [5.781, 9.069, 5.964], [3.314, 2.686, 6.08], [3.133, 2.098, 1.161], [1.555, 2.34, 7.892], [3.549, 7.592, 5.713], [9.774, 5.445, 1.259], [8.676, 8.143, 4.122], [4.872, 0.949, 4.76], [2.117, 4.898, 7.086], [9.993, 5.245, 5.587], [4.012, 3.146, 3.591], [10.026, 10.253, 3.337], [1.55, 10.891, 1.463]], "Si": [[1.333, 6.247, 2.862], [7.265, 6.042, 10.622], [4.838, 10.925, 9.652], [1.96, 3.325, 6.677], [5.974, 4.446, 6.72], [0.55, 1.157, 8.309], [10.771, 4.274, 1.763], [9.946, 1.85, 10.937], [2.979, 0.468, 0.93], [4.792, 8.259, 4.975], [5.688, 9.33, 7.562], [0.108, 4.439, 4.707], [8.654, 9.802, 4.099], [4.488, 2.535, 4.998]], "Ta": [[4.496, 7.72, 10.079], [1.218, 8.94, 9.178], [9.079, 6.981, 2.176], [4.653, 6.676, 2.487], [8.516, 6.356, 5.329], [4.72, 2.969, 1.743], [10.727, 10.051, 1.482], [6.848, 2.811, 9.672], [8.656, 0.2, 7.372], [3.202, 6.457, 7.342], [8.933, 8.266, 8.512], [5.456, 10.965, 3.25]]}}, "structure_relaxed_by_dft": {"cubic_cell_side_angstrom": 11.004, "positions_angstrom": {"O": [[1.248, 5.021, 1.794], [5.687, 6.264, 10.306], [9.409, 8.654, 1.371], [1.867, 7.838, 7.735], [1.325, 5.447, 4.38], [3.444, 6.31, 9.176], [5.511, 7.128, 4.063], [7.712, 4.568, 10.213], [8.543, 2.157, 10.407], [10.632, 7.712, 8.953], [7.527, 6.644, 1.084], [6.215, 3.745, 8.178], [2.711, 8.526, 10.177], [4.765, 5.026, 1.873], [2.711, 6.973, 2.81], [7.292, 9.582, 7.958], [7.681, 1.552, 7.968], [5.035, 7.976, 8.167], [8.25, 5.808, 3.561], [0.317, 9.373, 10.845], [0.72, 3.22, 5.617], [0.05, 1.472, 9.769], [10.357, 1.054, 7.238], [8.542, 10.533, 5.543], [4.411, 9.403, 3.884], [4.689, 7.84, 1.077], [10.5, 3.856, 3.32], [5.835, 3.288, 5.618], [9.543, 10.063, 8.656], [5.853, 1.683, 2.358], [5.34, 9.503, 10.217], [5.862, 1.146, 9.83], [1.305, 10.64, 8.358], [3.381, 0.257, 10.342], [10.995, 7.123, 2.854], [8.907, 7.662, 6.7], [4.792, 10.606, 8.003], [7.184, 10.276, 3.333], [9.831, 0.566, 0.89], [7.966, 7.126, 9.572], [5.692, 3.247, 0.131], [4.217, 10.757, 1.767], [10.705, 3.026, 0.792], [7.259, 5.381, 6.278], [4.72, 5.405, 6.789], [5.806, 9.036, 5.973], [3.309, 2.71, 6.044], [3.191, 2.074, 1.182], [1.599, 2.29, 7.893], [3.547, 7.585, 5.766], [9.765, 5.437, 1.267], [8.606, 8.149, 4.075], [4.889, 0.988, 4.725], [2.091, 4.854, 7.126], [10.012, 5.265, 5.555], [4.113, 3.242, 3.599], [9.971, 10.267, 3.301], [1.573, 10.935, 1.505]], "Si": [[1.304, 6.195, 2.938], [7.246, 6.047, 10.589], [4.836, 10.94, 9.629], [1.953, 3.291, 6.682], [5.984, 4.442, 6.746], [0.591, 1.101, 8.298], [10.785, 4.29, 1.756], [10.02, 1.863, 10.922], [3.008, 0.445, 0.924], [4.754, 8.282, 5.0], [5.716, 9.328, 7.565], [0.127, 4.402, 4.716], [8.61, 9.816, 4.07], [4.521, 2.574, 4.997]], "Ta": [[4.502, 7.738, 10.078], [1.185, 8.916, 9.156], [9.077, 6.98, 2.181], [4.526, 6.721, 2.479], [8.514, 6.346, 5.314], [4.715, 3.023, 1.731], [10.759, 10.11, 1.479], [6.901, 2.805, 9.683], [8.666, 0.185, 7.348], [3.162, 6.423, 7.351], [8.933, 8.238, 8.466], [5.404, 10.954, 3.239]]}}, "run_times": ["a learned potential's quench at 7 K/ps in LAMMPS, 4 melts to a run, 4 runs (396 to 403 atoms): 2,797 to 3,153 s each on 4 vCPUs (AMD EPYC).", "a learned potential's quench of 6 small cells in LAMMPS (77 atoms): 204 s on 4 vCPUs (AMD EPYC).", "r²SCAN relaxation, 6 runs (77 to 84 atoms): 29 to 90 s each on 16 vCPUs (AMD EPYC, Intel Xeon).", "r²SCAN single point, 6 runs (77 to 84 atoms): 6 to 15 s each on 16 vCPUs (Intel Xeon).", "HSE06 single point, 6 runs (77 to 84 atoms): 13 to 39 s each on 16 vCPUs (AMD EPYC, Intel Xeon)."]}